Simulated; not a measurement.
{"material": "Fm-3m TbN(100) on I4/mmm Ba₂ZrO₄(001)", "family": "junctions of semiconductors and insulators", "design": {"substrate": "Ba2ZrO4", "film": "TbN", "fit": 1}, "method": "One abrupt interface between two stoichiometric slabs in vacuum, at 0 K, with the film strained to the substrate. Indices are on the axes of each space group's standard setting. Each crystal was relaxed beforehand in r²SCAN+rVV10 in VASP. The learned potential PET-MAD ranked its faces and endings, and with D3 chose the arrangement, and but for magnetic metals and some other magnets set the film's thinning and inner displacements and each slab's far face, which DFT holds as they are. r²SCAN+rVV10 in our DFT code (PAW, 480 eV, dipole correction) relaxed up to 6 Å on each side of the interface, and the same atoms of each slab alone, for up to three pairs of endings. The values are those of the pair with the highest work of separation less the cost of its two cuts, which is the potential's less what the bare slabs gain in DFT. Band edges are those of the unstrained bulk crystals in HSE06, plus any spin–orbit shift from r²SCAN in VASP, lined up by the atoms' potentials in each slab's middle, and followed to the interface along any field there.", "check_against_measurements": {"summary": "The valence offsets were compared with published measurements on 103 pairs, whatever face was measured, and the conduction offsets on 40, many of them derived from measured gaps. They were 0.91 and 0.93 eV off (root mean square). Half of the valence offsets were within 0.38 eV, but 19 missed by over 1 eV, and the worst by 3.9 eV. Sorted afterwards, those with a face that is said to be made neutral by a partly filled plane, or with a warning of a field, did no better than predicting no change, and those with a gap of over 6 eV were about 1.2 eV off. The work and the dipole are unchecked. About a fifth of the library was added after this comparison: most of its magnets, ordered alloys and semimetals, every crystal of over 24 atoms, and those with Pr, Nd or a noble gas.", "properties": {"valence offset": {"bar": "missed, with a mean error in a change of 0.92 eV, against a bar of 0.35 and 1.76 for predicting no change", "least_change_taken_as_resolved": "0.95 eV"}, "conduction offset": {"bar": "missed, with a mean error in a change of 0.70 eV, against a bar of 0.35 and 1.42 for predicting no change", "least_change_taken_as_resolved": "0.95 eV"}}}, "known_limit": "Where our DFT code holds a lanthanide's 4f shell in the core, it uses pslibrary's PAW files with an added f projector. That projector was set by agreement with VASP, so a repeat in VASP isn't wholly independent. Our DFT code often warns that a k-mesh, which is shifted off Γ, lacks the crystal's symmetry. For 107 bulk crystals with that warning, the HSE06 gaps were within 0.1 eV of VASP's. Its effect on the slabs is untested.", "warnings": ["The 4f electrons of Tb are held in the core, as for a trivalent atom, by pslibrary's PAW files with an added f projector that was set by agreement with VASP.", "Nothing tests how far the two crystals would react in time, or whether this interface could be grown. Other faces, endings or oxygen contents can give very different values."], "substrate": {"formula": "Ba2ZrO4", "space_group": "I4/mmm", "lattice_lengths_A": [4.182, 4.182, 13.431], "face": "(001)", "cells_in_the_ending": 1, "outer_planes_before_relaxing": "BaO, ZrO₂ at 2.1 Å", "on_the_relaxed_bare_face": "each element's outermost atom lies at a depth of 0.0 Å for O, 0.1 Å for Ba and 2.1 Å for Zr", "hse06_gap_eV": 4.61, "r2scan_rvv10_gap_without_spin_orbit_coupling_eV": 3.61, "spin_orbit_coupling_included": true, "bare_ionisation_energy_eV": 4.75, "bare_electron_affinity_eV": 0.14}, "film": {"formula": "TbN", "space_group": "Fm-3m", "lattice_lengths_A": [4.916, 4.916, 4.916], "face": "(100)", "cells_in_the_ending": 1, "outer_planes_before_relaxing": "TbN, TbN at 2.5 Å", "on_the_relaxed_bare_face": "each element's outermost atom lies at a depth of 0.0 Å for Tb and 0.1 Å for N", "note": "The lattice lengths are the unstrained crystal's, and the bare levels the strained film's.", "hse06_gap_eV": 0.73, "r2scan_rvv10_gap_without_spin_orbit_coupling_eV": 0.28, "spin_orbit_coupling_included": true, "bare_ionisation_energy_eV": 3.03, "bare_electron_affinity_eV": 2.3}, "fit": "8 cells of TbN(100) on 5 of Ba₂ZrO₄(001), with [010] along [2-10], in 87.4 Å² and 249 atoms; the film is strained by −4.9% and −4.9% in the plane and +2.2% along its normal", "values": {"valence_offset_eV": 3.26, "conduction_offset_eV": -0.62, "work_of_separation_J_per_m2": 0.71, "shortest_distance_across_A": 2.41, "interface_dipole_eV": 1.54, "alignment": "straddling (type I), with the lower conduction edge in TbN and the higher valence edge in TbN"}, "standard_errors": {}, "definitions": {"valence_offset_eV": "The film's valence edge less the substrate's.", "conduction_offset_eV": "The film's conduction edge less the substrate's.", "work_of_separation_J_per_m2": "The energy to part the interface into two relaxed slabs, with the film still strained.", "shortest_distance_across_A": "The shortest distance between an atom of the substrate and one of the film.", "interface_dipole_eV": "How far joining raises the film's levels against the substrate's, from where a common vacuum level puts them."}, "search": ["the learned potential PET-MAD, with D3's dispersion, relaxed 32 placings, and has a work of separation of 0.79 J/m² for this one", "Ba₂ZrO₄ ends, before relaxing and in one cell of its face, in BaO, ZrO₂ at 2.1 Å", "TbN ends, before relaxing and in one cell of its face, in TbN, TbN at 2.5 Å", "the potential has no spin, and was given Y in place of Tb"], "other_endings": [], "bonding": "shortest distance across 2.41 Å (Tb–O, the film's atom first); contacts within 1.17 times their covalent radii and 0.7 Å of both atoms' shortest: Tb–O 4.6 per nm² at 2.41–2.78 Å, N–Ba 4.6 per nm² at 2.90–3.32 Å, Tb–Ba 4.6 per nm² at 3.29–3.45 Å", "structure": {"cell_A": [[4.182, 8.363, 0.0], [-8.363, 4.182, 0.0], [0.0, 0.0, 53.76]], "symbols": "O Ba Zr O O Ba O O Ba Zr O O Ba O O Ba Zr O O Ba O O Ba Zr O O Ba O O Ba Zr O O Ba O O Ba Zr O O Ba O O Ba Zr O O Ba O O Ba Zr O O Ba O O Ba Zr O O Ba O O Ba Zr O O Ba O O Ba Zr O O Ba O O Ba Zr O O Ba O O Ba Zr O O Ba O O Ba Zr O O Ba O O Ba Zr O O Ba O Tb N Tb N Tb N Tb N Tb N Tb N Tb N Tb N Tb N Tb N Tb N Tb N Tb N Tb N Tb N Tb N Tb N Tb N Tb N Tb N Tb N Tb N Tb N Tb N Tb N Tb N Tb N Tb N Tb N Tb N Tb N Tb N Tb N Tb N Tb N Tb N Tb N Tb N Tb N Tb N Tb N Tb N Tb N Tb N Tb N Tb N Tb N Tb N Tb N Tb N Tb N Tb N Tb N Tb N Tb N Tb N Tb N Tb N Tb N Tb N Tb N Tb N Tb N Tb N Tb N Tb N Tb N Tb N Tb N Tb N Tb N Tb N", "substrate_atoms": 105, "positions_from_the_learned_potential_A": [[-4.19, 4.19, 6.7], [-2.09, 6.28, 6.82], [-4.18, 4.18, 8.77], [-2.1, 4.18, 8.77], [-4.19, 6.27, 8.77], [-2.09, 6.27, 10.78], [-4.19, 4.19, 10.92], [-2.09, 6.27, 13.38], [-4.18, 4.18, 13.52], [-2.09, 6.27, 15.5], [-4.18, 6.27, 15.5], [-2.09, 4.18, 15.5], [-4.18, 4.18, 17.48], [-2.09, 6.27, 17.62], [-4.08, 4.15, 20.11], [-2.05, 6.27, 20.2], [-4.15, 4.2, 22.18], [-2.07, 4.17, 22.28], [-4.16, 6.29, 22.1], [-2.18, 6.45, 24.12], [-4.1, 4.43, 24.35], [-4.19, 8.37, 6.7], [-2.09, 10.46, 6.82], [-4.18, 8.37, 8.77], [-2.1, 8.36, 8.77], [-4.19, 10.46, 8.77], [-2.09, 10.45, 10.78], [-4.19, 8.37, 10.92], [-2.09, 10.45, 13.38], [-4.18, 8.36, 13.52], [-2.09, 10.45, 15.5], [-4.18, 10.45, 15.5], [-2.09, 8.36, 15.5], [-4.18, 8.36, 17.48], [-2.09, 10.45, 17.62], [-4.23, 8.43, 20.09], [-2.08, 10.46, 20.2], [-4.2, 8.38, 22.15], [-2.12, 8.38, 22.14], [-4.2, 10.44, 22.3], [-2.04, 10.49, 24.13], [-4.39, 8.29, 24.34], [4.17, 8.37, 6.7], [-6.27, 6.28, 6.82], [-0.0, 0.0, 8.77], [-6.28, 4.18, 8.77], [-0.01, 2.09, 8.77], [-6.28, 6.27, 10.78], [-0.01, 0.01, 10.92], [-6.27, 6.27, 13.38], [0.0, 0.0, 13.52], [-6.27, 6.27, 15.5], [0.0, 2.09, 15.5], [-6.27, 4.18, 15.5], [0.0, 0.0, 17.48], [-6.27, 6.27, 17.62], [4.13, 8.28, 20.16], [-6.3, 6.26, 20.19], [-4.17, 12.51, 22.29], [-6.23, 4.14, 22.11], [-0.04, 2.05, 22.15], [-6.23, 6.22, 24.01], [-7.97, 4.17, 24.36], [-0.01, 4.19, 6.7], [2.09, 6.28, 6.82], [-0.0, 4.18, 8.77], [2.09, 4.18, 8.77], [-0.01, 6.27, 8.77], [2.09, 6.27, 10.78], [-0.01, 4.19, 10.92], [2.09, 6.27, 13.38], [0.0, 4.18, 13.52], [2.09, 6.27, 15.5], [-0.0, 6.27, 15.5], [2.09, 4.18, 15.5], [0.0, 4.18, 17.48], [2.09, 6.27, 17.62], [-0.05, 4.18, 20.13], [2.09, 6.3, 20.2], [-0.02, 4.14, 22.21], [2.07, 4.19, 22.15], [-0.0, 6.24, 22.34], [2.0, 6.06, 24.17], [0.1, 3.85, 24.36], [-0.01, 8.37, 6.7], [-2.09, 2.09, 6.82], [-0.0, 8.37, 8.77], [2.09, 8.36, 8.77], [-0.01, 10.46, 8.77], [-2.09, 2.09, 10.78], [-0.01, 8.37, 10.92], [-2.09, 2.09, 13.38], [0.0, 8.36, 13.52], [-2.09, 2.09, 15.5], [0.0, 10.45, 15.5], [2.09, 8.36, 15.5], [0.0, 8.36, 17.48], [-2.09, 2.09, 17.62], [0.07, 8.34, 20.15], [-2.09, 2.06, 20.2], [0.01, 8.36, 22.29], [2.1, 8.33, 22.46], [-4.13, 2.11, 22.28], [-2.04, 2.16, 24.16], [-0.33, 8.43, 24.28], [-1.81, 9.26, 47.06], [0.28, 8.22, 46.99], [0.28, 8.22, 44.6], [-1.81, 9.27, 44.61], [2.37, 7.18, 42.11], [0.28, 8.22, 42.11], [0.28, 8.22, 39.6], [-2.86, 1.95, 39.6], [-1.81, 9.27, 37.08], [0.28, 8.22, 37.08], [0.28, 8.22, 34.57], [-0.77, 6.13, 34.57], [-1.81, 9.27, 32.06], [0.28, 8.22, 32.06], [0.28, 8.21, 29.67], [-1.82, 9.25, 29.55], [-1.76, 9.21, 27.22], [0.32, 8.19, 27.37], [-3.9, 5.08, 47.06], [-1.81, 4.04, 46.99], [-1.81, 4.04, 44.6], [-3.9, 5.09, 44.61], [0.28, 2.99, 42.11], [-1.81, 4.04, 42.11], [-1.81, 4.04, 39.6], [-0.77, 6.13, 39.6], [-3.9, 5.09, 37.08], [-1.81, 4.04, 37.08], [-1.81, 4.04, 34.57], [-2.86, 1.95, 34.57], [-3.9, 5.09, 32.06], [-1.81, 4.04, 32.06], [-1.82, 4.05, 29.56], [-3.92, 5.08, 29.65], [-3.94, 4.93, 26.68], [-1.85, 4.03, 27.12], [-0.77, 6.13, 47.06], [1.32, 5.08, 46.99], [1.33, 5.08, 44.6], [-0.77, 6.13, 44.61], [-4.95, 8.22, 42.11], [1.33, 5.09, 42.11], [1.33, 5.09, 39.6], [2.37, 7.18, 39.6], [-0.77, 6.13, 37.08], [1.33, 5.09, 37.08], [1.33, 5.09, 34.57], [0.28, 2.99, 34.57], [-0.77, 6.13, 32.06], [1.33, 5.09, 32.06], [1.37, 5.03, 29.54], [-0.76, 6.12, 29.56], [-0.73, 6.13, 27.25], [1.39, 5.13, 27.08], [2.37, 7.17, 47.06], [-3.9, 10.31, 46.99], [-3.9, 10.31, 44.6], [2.37, 7.18, 44.61], [-1.81, 9.27, 42.11], [-3.9, 10.31, 42.11], [-3.9, 10.31, 39.6], [-7.04, 4.04, 39.6], [2.37, 7.18, 37.08], [-3.9, 10.31, 37.08], [-3.9, 10.31, 34.57], [-4.95, 8.22, 34.57], [2.37, 7.18, 32.06], [-3.9, 10.31, 32.06], [-3.89, 10.29, 29.54], [2.39, 7.18, 29.59], [2.38, 7.21, 27.3], [-3.87, 10.3, 27.12], [-2.86, 1.95, 47.06], [-0.77, 0.9, 46.99], [-0.76, 0.9, 44.6], [-2.86, 1.95, 44.61], [-7.04, 4.04, 42.11], [-0.77, 0.9, 42.11], [-0.77, 0.9, 39.6], [0.28, 2.99, 39.6], [-2.86, 1.95, 37.08], [-0.77, 0.9, 37.08], [-0.77, 0.9, 34.57], [2.37, 7.18, 34.57], [-2.86, 1.95, 32.06], [-0.77, 0.9, 32.06], [-0.71, 0.95, 29.57], [-2.87, 1.96, 29.6], [-2.89, 1.92, 27.33], [-0.81, 1.0, 27.19], [0.28, 2.99, 47.06], [-5.99, 6.13, 46.99], [-5.99, 6.13, 44.6], [0.28, 2.99, 44.61], [-3.9, 5.09, 42.11], [-5.99, 6.13, 42.11], [-5.99, 6.13, 39.6], [-4.95, 8.22, 39.6], [0.28, 2.99, 37.08], [-5.99, 6.13, 37.08], [-5.99, 6.13, 34.57], [-7.04, 4.04, 34.57], [0.28, 2.99, 32.06], [-5.99, 6.13, 32.06], [-5.98, 6.14, 29.39], [0.29, 3.02, 29.6], [0.25, 3.12, 26.79], [-6.01, 6.14, 26.9], [-4.95, 8.22, 47.06], [-2.86, 7.17, 46.99], [-2.85, 7.18, 44.6], [-4.95, 8.22, 44.61], [-0.77, 6.13, 42.11], [-2.86, 7.18, 42.11], [-2.86, 7.18, 39.6], [-1.81, 9.27, 39.6], [-4.95, 8.22, 37.08], [-2.86, 7.18, 37.08], [-2.86, 7.18, 34.57], [-3.9, 5.09, 34.57], [-4.95, 8.22, 32.06], [-2.86, 7.18, 32.06], [-2.91, 7.14, 29.52], [-4.93, 8.21, 29.63], [-4.82, 8.23, 26.7], [-2.82, 7.1, 27.04], [-7.04, 4.04, 47.06], [-4.95, 2.99, 46.99], [-4.95, 2.99, 44.6], [-7.04, 4.04, 44.61], [-2.86, 1.95, 42.11], [-4.95, 2.99, 42.11], [-4.95, 2.99, 39.6], [-3.9, 5.09, 39.6], [-7.04, 4.04, 37.08], [-4.95, 2.99, 37.08], [-4.95, 2.99, 34.57], [-1.81, 9.27, 34.57], [-7.04, 4.04, 32.06], [-4.95, 2.99, 32.06], [-4.98, 3.05, 29.55], [-7.05, 4.06, 29.53], [-7.16, 4.06, 26.89], [-5.02, 2.95, 27.12]], "relaxed_positions_A": [[-4.19, 4.19, 6.7], [-2.09, 6.28, 6.82], [-4.18, 4.18, 8.77], [-2.1, 4.18, 8.77], [-4.19, 6.27, 8.77], [-2.09, 6.27, 10.78], [-4.19, 4.19, 10.92], [-2.09, 6.27, 13.38], [-4.18, 4.18, 13.52], [-2.09, 6.27, 15.5], [-4.18, 6.27, 15.5], [-2.09, 4.18, 15.5], [-4.18, 4.18, 17.48], [-2.09, 6.27, 17.62], [-4.09, 4.17, 20.09], [-2.06, 6.27, 20.22], [-4.15, 4.2, 22.2], [-2.08, 4.17, 22.26], [-4.16, 6.29, 22.11], [-2.17, 6.45, 24.15], [-4.12, 4.43, 24.34], [-4.19, 8.37, 6.7], [-2.09, 10.46, 6.82], [-4.18, 8.37, 8.77], [-2.1, 8.36, 8.77], [-4.19, 10.46, 8.77], [-2.09, 10.45, 10.78], [-4.19, 8.37, 10.92], [-2.09, 10.45, 13.38], [-4.18, 8.36, 13.52], [-2.09, 10.45, 15.5], [-4.18, 10.45, 15.5], [-2.09, 8.36, 15.5], [-4.18, 8.36, 17.48], [-2.09, 10.45, 17.62], [-4.23, 8.43, 20.07], [-2.09, 10.46, 20.23], [-4.2, 8.38, 22.16], [-2.13, 8.38, 22.14], [-4.2, 10.44, 22.27], [-2.05, 10.5, 24.16], [-4.39, 8.3, 24.33], [4.17, 8.37, 6.7], [-6.27, 6.28, 6.82], [-0.0, 0.0, 8.77], [-6.28, 4.18, 8.77], [-0.01, 2.09, 8.77], [-6.28, 6.27, 10.78], [-0.01, 0.01, 10.92], [-6.27, 6.27, 13.38], [0.0, 0.0, 13.52], [-6.27, 6.27, 15.5], [0.0, 2.09, 15.5], [-6.27, 4.18, 15.5], [0.0, 0.0, 17.48], [-6.27, 6.27, 17.62], [4.14, 8.29, 20.12], [-6.3, 6.26, 20.21], [-4.18, 12.52, 22.27], [-6.23, 4.15, 22.11], [-0.04, 2.05, 22.13], [-6.25, 6.23, 24.04], [-8.0, 4.19, 24.32], [-0.01, 4.19, 6.7], [2.09, 6.28, 6.82], [-0.0, 4.18, 8.77], [2.09, 4.18, 8.77], [-0.01, 6.27, 8.77], [2.09, 6.27, 10.78], [-0.01, 4.19, 10.92], [2.09, 6.27, 13.38], [0.0, 4.18, 13.52], [2.09, 6.27, 15.5], [0.0, 6.27, 15.5], [2.09, 4.18, 15.5], [0.0, 4.18, 17.48], [2.09, 6.27, 17.62], [-0.05, 4.18, 20.09], [2.09, 6.3, 20.23], [-0.01, 4.16, 22.21], [2.07, 4.2, 22.13], [-0.0, 6.25, 22.3], [1.99, 6.08, 24.2], [0.1, 3.89, 24.31], [-0.01, 8.37, 6.7], [-2.09, 2.09, 6.82], [-0.0, 8.37, 8.77], [2.09, 8.36, 8.77], [-0.01, 10.46, 8.77], [-2.09, 2.09, 10.78], [-0.01, 8.37, 10.92], [-2.09, 2.09, 13.38], [0.0, 8.36, 13.52], [-2.09, 2.09, 15.5], [0.0, 10.45, 15.5], [2.09, 8.36, 15.5], [0.0, 8.36, 17.48], [-2.09, 2.09, 17.62], [0.05, 8.36, 20.12], [-2.1, 2.07, 20.23], [0.01, 8.38, 22.28], [2.1, 8.34, 22.42], [-4.13, 2.12, 22.27], [-2.0, 2.16, 24.2], [-0.32, 8.41, 24.26], [-1.81, 9.26, 47.11], [0.28, 8.21, 47.04], [0.28, 8.21, 44.65], [-1.81, 9.26, 44.66], [2.37, 7.17, 42.16], [0.28, 8.21, 42.16], [0.28, 8.21, 39.65], [-2.85, 1.94, 39.65], [-1.81, 9.26, 37.13], [0.28, 8.21, 37.13], [0.28, 8.21, 34.62], [-0.76, 6.12, 34.62], [-1.81, 9.26, 32.11], [0.28, 8.21, 32.11], [0.28, 8.2, 29.71], [-1.81, 9.24, 29.57], [-1.76, 9.21, 27.25], [0.32, 8.18, 27.39], [-3.9, 5.08, 47.11], [-1.81, 4.03, 47.04], [-1.81, 4.03, 44.65], [-3.9, 5.08, 44.66], [0.28, 2.99, 42.16], [-1.81, 4.03, 42.16], [-1.81, 4.03, 39.65], [-0.76, 6.12, 39.65], [-3.9, 5.08, 37.13], [-1.81, 4.03, 37.13], [-1.81, 4.03, 34.62], [-2.85, 1.94, 34.62], [-3.9, 5.08, 32.11], [-1.81, 4.03, 32.11], [-1.82, 4.04, 29.6], [-3.92, 5.07, 29.68], [-3.94, 4.93, 26.69], [-1.85, 4.02, 27.14], [-0.76, 6.12, 47.11], [1.33, 5.08, 47.04], [1.33, 5.08, 44.65], [-0.76, 6.12, 44.66], [-4.94, 8.21, 42.16], [1.33, 5.08, 42.16], [1.33, 5.08, 39.65], [2.37, 7.17, 39.65], [-0.76, 6.12, 37.13], [1.33, 5.08, 37.13], [1.33, 5.08, 34.62], [0.28, 2.99, 34.62], [-0.76, 6.12, 32.11], [1.33, 5.08, 32.11], [1.37, 5.03, 29.59], [-0.76, 6.11, 29.57], [-0.73, 6.12, 27.27], [1.4, 5.13, 27.08], [2.37, 7.17, 47.11], [-3.9, 10.3, 47.04], [-3.9, 10.3, 44.65], [2.37, 7.17, 44.66], [-1.81, 9.26, 42.16], [-3.9, 10.31, 42.16], [-3.9, 10.31, 39.65], [-7.04, 4.03, 39.65], [2.37, 7.17, 37.13], [-3.9, 10.31, 37.13], [-3.9, 10.31, 34.62], [-4.94, 8.21, 34.62], [2.37, 7.17, 32.11], [-3.9, 10.31, 32.11], [-3.89, 10.28, 29.59], [2.39, 7.17, 29.6], [2.38, 7.2, 27.32], [-3.87, 10.29, 27.14], [-2.85, 1.94, 47.11], [-0.76, 0.89, 47.04], [-0.76, 0.9, 44.65], [-2.85, 1.94, 44.66], [-7.04, 4.03, 42.16], [-0.76, 0.9, 42.16], [-0.76, 0.9, 39.65], [0.28, 2.99, 39.65], [-2.85, 1.94, 37.13], [-0.76, 0.9, 37.13], [-0.76, 0.9, 34.62], [2.37, 7.17, 34.62], [-2.85, 1.94, 32.11], [-0.76, 0.9, 32.11], [-0.71, 0.94, 29.62], [-2.87, 1.95, 29.61], [-2.89, 1.91, 27.35], [-0.81, 0.98, 27.21], [0.28, 2.98, 47.11], [-5.99, 6.12, 47.04], [-5.99, 6.12, 44.65], [0.28, 2.99, 44.66], [-3.9, 5.08, 42.16], [-5.99, 6.12, 42.16], [-5.99, 6.12, 39.65], [-4.94, 8.21, 39.65], [0.28, 2.99, 37.13], [-5.99, 6.12, 37.13], [-5.99, 6.12, 34.62], [-7.04, 4.03, 34.62], [0.28, 2.99, 32.11], [-5.99, 6.12, 32.11], [-5.97, 6.14, 29.43], [0.3, 3.01, 29.57], [0.26, 3.1, 26.9], [-6.0, 6.14, 26.93], [-4.94, 8.21, 47.11], [-2.85, 7.17, 47.04], [-2.85, 7.17, 44.65], [-4.95, 8.21, 44.66], [-0.76, 6.12, 42.16], [-2.85, 7.17, 42.16], [-2.85, 7.17, 39.65], [-1.81, 9.26, 39.65], [-4.94, 8.21, 37.13], [-2.85, 7.17, 37.13], [-2.85, 7.17, 34.62], [-3.9, 5.08, 34.62], [-4.94, 8.21, 32.11], [-2.85, 7.17, 32.11], [-2.91, 7.13, 29.56], [-4.93, 8.2, 29.66], [-4.82, 8.23, 26.7], [-2.82, 7.1, 27.04], [-7.04, 4.03, 47.11], [-4.95, 2.98, 47.04], [-4.94, 2.99, 44.65], [-7.04, 4.03, 44.66], [-2.85, 1.94, 42.16], [-4.94, 2.99, 42.16], [-4.94, 2.99, 39.65], [-3.9, 5.08, 39.65], [-7.04, 4.03, 37.13], [-4.94, 2.99, 37.13], [-4.94, 2.99, 34.62], [-1.81, 9.26, 34.62], [-7.04, 4.03, 32.11], [-4.94, 2.99, 32.11], [-4.98, 3.04, 29.59], [-7.05, 4.05, 29.53], [-7.15, 4.05, 26.96], [-5.01, 2.95, 27.14]], "largest_force_eV_per_A": 0.075}, "notes_on_the_results": {"warnings": ["In the slab of TbN, the elements' potentials have shifted from the bulk's by amounts that differ by 0.40 eV, and their mean places its edges."]}, "run_times": ["structure search with the learned potential PET-MAD and D3 (249 atoms): 449 s on 16 vCPUs (AMD EPYC).", "r²SCAN+rVV10 potentials and edges of a bulk crystal in our DFT code, 2 runs (2 to 7 atoms): 4 to 8 s each on 16 vCPUs (AMD EPYC).", "HSE06 band edges of a bulk crystal in our DFT code (7 atoms): 9 s on 16 vCPUs (AMD EPYC).", "HSE06 band edges of a bulk crystal in our DFT code (2 atoms): 8 s on 16 vCPUs (AMD EPYC).", "r²SCAN+rVV10 relaxation of a slab in our DFT code (249 atoms): 2,706 s on 16 vCPUs (AMD EPYC).", "r²SCAN+rVV10 single point of a slab in our DFT code, 3 runs (105 to 249 atoms): 46 to 262 s each on 16 vCPUs (Intel Xeon).", "r²SCAN+rVV10 relaxation of a slab in our DFT code, 2 runs (105 to 144 atoms): 59 to 132 s each on 16 vCPUs (AMD EPYC)."]}